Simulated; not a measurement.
{"series": "On bare α-Al₂O₃(0001), one Al atom takes 3 Cl and then one NMe₃ after another", "what_changes": "their number", "about": "These values are gathered from the members' own records, and the series may have further members that aren't given here. A pair of members is compared in the methods that have both. The methods disagree on it if two put it in opposite orders, each by more than any stated margin, and it's otherwise too close to tell if one is within that margin. Signs are counted likewise. A percentage is null where the mean size is within the margin. Agreement between methods doesn't show that they're right.", "quantities": [{"quantity": "the energy to take up the last ligand, in eV", "methods_and_checks": ["A model of a step in thermal atomic layer etching. Materials and reagents are varied systematically, so this pair needn't be a known or workable etch. Each value is the energy of its equation's right side less the left, so a large positive one is a very unfavourable step. What isn't in square brackets is a gas. Each gas is the one written molecule, though some would condense or form dimers, as those of Al and Ga do strongly. Plane-wave PAW DFT, with no zero-point terms. Learned potentials proposed the structures, r²SCAN+rVV10 converged them, and any other method is a single point on those. RPBE has no dispersion term, so can put a state that dispersion binds, as it does a large adsorbed molecule, far too high. This sort of step hasn't been checked against measurements on surfaces. With two or more ligands on the atom, one search alone can miss a far lower form. "], "members": [{"member": "1", "note": "[Al with 3 Cl, 3 H] + NMe₃ → [Al with 3 Cl and 1 NMe₃, 3 H]. With 3 Cl, the Al atom has moved 5.6 Å from its site. With 3 Cl and 1 NMe₃, the Al atom has moved 6.3 Å from its site, and is already partly removed. In r²SCAN+rVV10 the last NMe₃'s uptake costs energy. Only forms that hold it on this Al atom were counted, so that state may be a forced one, whose energy includes the cost of opening the site, or a lower form was missed. The bonds that tie the atom to the surface fall from 3 to 1. NMe₃ is trimethylamine. By a learned potential, the surface with 3 Cl and 1 NMe₃ on its Al atom and 3 H on its O atoms is metastable by about 3.5 eV.", "r²SCAN+rVV10": 1.34, "HSE06-D3(BJ)": 1.3, "rev-vdW-DF2": 1.35, "ωB97M-V": 1.25}, {"member": "2", "note": "[Al with 3 Cl and 1 NMe₃, 3 H] + NMe₃ → [Al with 3 Cl and 2 NMe₃, 3 H]. With 3 Cl and 1 NMe₃, the Al atom has moved 6.3 Å from its site, and is already partly removed. In r²SCAN+rVV10 the first NMe₃'s uptake costs 1.34 eV. So the state with one may be a forced one, or have a lower form, which makes the second's uptake look stronger. With 3 Cl and 2 NMe₃, the Al atom has moved 5.6 Å from its site, and is already partly removed. NMe₃ is trimethylamine. By a learned potential, the surface with 3 Cl and 2 NMe₃ on its Al atom and 3 H on its O atoms is metastable by about 4.6 eV.", "r²SCAN+rVV10": -0.3, "HSE06-D3(BJ)": -0.23, "rev-vdW-DF2": -0.21, "ωB97M-V": -0.33}]}, {"quantity": "the energy for the atom to leave with its ligands, in eV", "methods_and_checks": ["A model of a step in thermal atomic layer etching. Materials and reagents are varied systematically, so this pair needn't be a known or workable etch. Each value is the energy of its equation's right side less the left, so a large positive one is a very unfavourable step. What isn't in square brackets is a gas. Each gas is the one written molecule, though some would condense or form dimers, as those of Al and Ga do strongly. Plane-wave PAW DFT, with no zero-point terms. Learned potentials proposed the structures, r²SCAN+rVV10 converged them, and any other method is a single point on those. RPBE has no dispersion term, so can put a state that dispersion binds, as it does a large adsorbed molecule, far too high. This sort of step hasn't been checked against measurements on surfaces. With two or more ligands on the atom, one search alone can miss a far lower form. "], "members": [{"member": "1", "note": "[Al with 3 Cl and 1 NMe₃, 3 H] → [vacancy, 3 H] + AlCl₃(NMe₃). With 3 Cl and 1 NMe₃, the Al atom has moved 6.3 Å from its site, and is already partly removed. In r²SCAN+rVV10 the last NMe₃'s uptake costs energy. Only forms that hold it on this Al atom were counted, so that state may be a forced one, whose energy includes the cost of opening the site, or a lower form was missed. The bonds that tie the atom to the surface fall from 3 to 1. By a learned potential, the surface with 3 Cl and 1 NMe₃ on its Al atom and 3 H on its O atoms is metastable by about 3.5 eV.", "r²SCAN+rVV10": 2.35, "HSE06-D3(BJ)": 2.62, "rev-vdW-DF2": 2.12, "ωB97M-V": 2.4}, {"member": "2", "note": "[Al with 3 Cl and 2 NMe₃, 3 H] → [vacancy, 3 H] + AlCl₃(NMe₃)₂. With 3 Cl and 2 NMe₃, the Al atom has moved 5.6 Å from its site, and is already partly removed. By a learned potential, the surface with 3 Cl and 2 NMe₃ on its Al atom and 3 H on its O atoms is metastable by about 4.6 eV.", "r²SCAN+rVV10": 1.89, "HSE06-D3(BJ)": 2.14, "rev-vdW-DF2": 1.65, "RPBE": 0.25, "ωB97M-V": 1.93}]}, {"quantity": "the energy of the whole removal from this site, in eV", "methods_and_checks": ["A model of a step in thermal atomic layer etching. Materials and reagents are varied systematically, so this pair needn't be a known or workable etch. Each value is the energy of its equation's right side less the left, so a large positive one is a very unfavourable step. What isn't in square brackets is a gas. Each gas is the one written molecule, though some would condense or form dimers, as those of Al and Ga do strongly. Plane-wave PAW DFT, with no zero-point terms. Learned potentials proposed the structures, r²SCAN+rVV10 converged them, and any other method is a single point on those. RPBE has no dispersion term, so can put a state that dispersion binds, as it does a large adsorbed molecule, far too high. This sort of step hasn't been checked against measurements on surfaces. With two or more ligands on the atom, one search alone can miss a far lower form. "], "members": [{"member": "1", "note": "[surface] + 3 HCl + NMe₃ → [vacancy, 3 H] + AlCl₃(NMe₃).", "r²SCAN+rVV10": -3.34, "HSE06-D3(BJ)": -3.12, "rev-vdW-DF2": -2.99, "RPBE": -2.53, "ωB97M-V": -3.21}, {"member": "2", "note": "[surface] + 3 HCl + 2 NMe₃ → [vacancy, 3 H] + AlCl₃(NMe₃)₂.", "r²SCAN+rVV10": -4.11, "HSE06-D3(BJ)": -3.82, "rev-vdW-DF2": -3.66, "RPBE": -2.56, "ωB97M-V": -4.01}], "agreement": {"margin": 0.03, "all methods but RPBE": {"on_each_member's_sign": {"agree": 2, "disagree": 0}, "on_each_pair's_order": {"agree": 1, "disagree": 0}}, "all methods": {"on_each_member's_sign": {"agree": 2, "disagree": 0}, "on_each_pair's_order": {"agree": 0, "disagree": 0, "too_close_to_tell": 1}}, "HSE06-D3(BJ) against r²SCAN+rVV10": {"on_each_member's_sign": {"agree": 2, "disagree": 0}, "on_each_pair's_order": {"agree": 1, "disagree": 0}, "mean_difference": 0.255, "mean_absolute_difference_as_percent_of_the_mean_size": 6.8, "mean_absolute_difference_in_changes_between_members_as_percent_of_their_mean_size": 9.1}, "rev-vdW-DF2 against r²SCAN+rVV10": {"on_each_member's_sign": {"agree": 2, "disagree": 0}, "on_each_pair's_order": {"agree": 1, "disagree": 0}, "mean_difference": 0.4, "mean_absolute_difference_as_percent_of_the_mean_size": 10.7, "mean_absolute_difference_in_changes_between_members_as_percent_of_their_mean_size": 13.0}, "ωB97M-V against r²SCAN+rVV10": {"on_each_member's_sign": {"agree": 2, "disagree": 0}, "on_each_pair's_order": {"agree": 1, "disagree": 0}, "mean_difference": 0.115, "mean_absolute_difference_as_percent_of_the_mean_size": 3.1, "mean_absolute_difference_in_changes_between_members_as_percent_of_their_mean_size": 3.9}, "RPBE against r²SCAN+rVV10": {"on_each_member's_sign": {"agree": 2, "disagree": 0}, "on_each_pair's_order": {"agree": 0, "disagree": 0, "too_close_to_tell": 1}, "mean_difference": 1.18, "mean_absolute_difference_as_percent_of_the_mean_size": 31.7, "mean_absolute_difference_in_changes_between_members_as_percent_of_their_mean_size": 96.1}}}, {"quantity": "the energy of the whole removal from the bulk crystal, in eV", "methods_and_checks": ["A model of a step in thermal atomic layer etching. Materials and reagents are varied systematically, so this pair needn't be a known or workable etch. Each value is the energy of its equation's right side less the left, so a large positive one is a very unfavourable step. What isn't in square brackets is a gas. Each gas is the one written molecule, though some would condense or form dimers, as those of Al and Ga do strongly. Plane-wave PAW DFT, with no zero-point terms. Learned potentials proposed the structures, r²SCAN+rVV10 converged them, and any other method is a single point on those. RPBE has no dispersion term, so can put a state that dispersion binds, as it does a large adsorbed molecule, far too high. This sort of step hasn't been checked against measurements on surfaces. With two or more ligands on the atom, one search alone can miss a far lower form. "], "members": [{"member": "1", "note": "[Al's share of the crystal] + 3 HCl + NMe₃ → AlCl₃(NMe₃) + 1.5 H₂O.", "r²SCAN+rVV10": -0.42, "HSE06-D3(BJ)": -0.35, "rev-vdW-DF2": -0.42, "RPBE": -0.83, "ωB97M-V": -0.37}, {"member": "2", "note": "[Al's share of the crystal] + 3 HCl + 2 NMe₃ → AlCl₃(NMe₃)₂ + 1.5 H₂O.", "r²SCAN+rVV10": -1.18, "HSE06-D3(BJ)": -1.05, "rev-vdW-DF2": -1.09, "RPBE": -0.85, "ωB97M-V": -1.17}], "agreement": {"margin": 0.03, "all methods but RPBE": {"on_each_member's_sign": {"agree": 2, "disagree": 0}, "on_each_pair's_order": {"agree": 1, "disagree": 0}}, "all methods": {"on_each_member's_sign": {"agree": 2, "disagree": 0}, "on_each_pair's_order": {"agree": 0, "disagree": 0, "too_close_to_tell": 1}}, "HSE06-D3(BJ) against r²SCAN+rVV10": {"on_each_member's_sign": {"agree": 2, "disagree": 0}, "on_each_pair's_order": {"agree": 1, "disagree": 0}, "mean_difference": 0.1, "mean_absolute_difference_as_percent_of_the_mean_size": 12.5, "mean_absolute_difference_in_changes_between_members_as_percent_of_their_mean_size": 7.9}, "rev-vdW-DF2 against r²SCAN+rVV10": {"on_each_member's_sign": {"agree": 2, "disagree": 0}, "on_each_pair's_order": {"agree": 1, "disagree": 0}, "mean_difference": 0.045, "mean_absolute_difference_as_percent_of_the_mean_size": 5.6, "mean_absolute_difference_in_changes_between_members_as_percent_of_their_mean_size": 11.8}, "ωB97M-V against r²SCAN+rVV10": {"on_each_member's_sign": {"agree": 2, "disagree": 0}, "on_each_pair's_order": {"agree": 1, "disagree": 0}, "mean_difference": 0.03, "mean_absolute_difference_as_percent_of_the_mean_size": 3.8, "mean_absolute_difference_in_changes_between_members_as_percent_of_their_mean_size": 5.3}, "RPBE against r²SCAN+rVV10": {"on_each_member's_sign": {"agree": 2, "disagree": 0}, "on_each_pair's_order": {"agree": 0, "disagree": 0, "too_close_to_tell": 1}, "mean_difference": -0.04, "mean_absolute_difference_as_percent_of_the_mean_size": 46.3, "mean_absolute_difference_in_changes_between_members_as_percent_of_their_mean_size": 97.4}}}]}